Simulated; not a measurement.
{"formula": "GdB12H12", "space_group": "Cc", "property": "band gap", "method": {"name": "HSE06, without phonons or spin–orbit coupling", "program": "dft", "known_error": "In our tests on 27 semiconductors to which it gave under 1 eV, HSE06 missed the measured gap by 0.2 eV on average."}, "notes": ["HSE06 with spin–orbit coupling isn't set up here for magnets.", "Coordinates of k are in the reciprocal axes of the conventional cell.", "The remaining notes are on the crystal's structure and ground state.", "r²SCAN can choose the wrong magnetic order in a metal."], "caution": "The crystal's structure or ground state is in some doubt; see the notes after the results.", "structure": {"cell": {"a": 7.071, "b": 11.736, "c": 11.045, "beta": 91.98}, "sites": [["Gd", "4a", 0, 0.1676, 0], ["B", "4a", 0.0313, 0.0891, 0.4935], ["B", "4a", 0.0523, 0.0344, 0.3459], ["B", "4a", 0.0968, 0.2353, 0.4929], ["B", "4a", 0.1338, 0.145, 0.2535], ["B", "4a", 0.1631, 0.2684, 0.3437], ["B", "4a", 0.2221, 0.1345, 0.4055], ["B", "4a", 0.2678, 0.2904, 0.8367], ["B", "4a", 0.3261, 0.4277, 0.898], ["B", "4a", 0.3528, 0.3038, 0.9867], ["B", "4a", 0.389, 0.3911, 0.749], ["B", "4a", 0.4357, 0.19, 0.896], ["B", "4a", 0.4594, 0.2455, 0.7478], ["H", "4a", 0.0608, 0.0313, 0.5815], ["H", "4a", 0.0934, 0.0625, 0.8239], ["H", "4a", 0.1071, 0.2643, 0.8094], ["H", "4a", 0.1588, 0.2798, 0.5821], ["H", "4a", 0.2075, 0.4963, 0.9193], ["H", "4a", 0.2329, 0.1247, 0.1693], ["H", "4a", 0.2546, 0.2903, 0.0723], ["H", "4a", 0.2829, 0.3371, 0.3201], ["H", "4a", 0.315, 0.4357, 0.6616], ["H", "4a", 0.3828, 0.1094, 0.4315], ["H", "4a", 0.4017, 0.0926, 0.9132], ["H", "4a", 0.434, 0.1869, 0.6594]], "relaxed_in": "r²SCAN", "starting_structure": "a guess, made by putting other elements into another crystal's structure, and relaxing or resizing it with learned potentials"}, "values": {"band_gap_eV": 0.89, "gap_type": "direct", "valence_top_at": "zone-boundary point k = (0.5, 0.5, −0.5)", "conduction_bottom_at": "zone-boundary point k = (0.5, 0.5, −0.5)", "least_direct_gap_eV": 0.89, "band_gap_with_spin_orbit_eV": null}, "ground_state": {"method": "r²SCAN", "program": "dft", "energy_above_hull_meV_per_atom": 0, "band_gap_eV": 0.0, "magnetic_order": "ferromagnetic"}, "notes_on_the_results": {"notes": ["Both edges belong to the majority spin.", "The valence bands are as high at a point near k = (0.53, 0, −0.33), to within 0.01 eV.", "The structure was relaxed as a metal's, since r²SCAN leaves it no gap.", "The remaining notes are on the crystal's structure and ground state.", "The crystal's relaxation began in space group P31c with 50 atoms in the primitive cell, and didn't keep that symmetry.", "The ground state's Fermi level lies about 0.2 eV above a gap of about 5.0 eV, with 2 electrons between them for every 50 atoms. A functional without exact exchange, or a high symmetry, can spread out a carrier that the real crystal traps."]}, "run_times": {"this_property": ["HSE06 single point with band energies, 3 runs (50 atoms, 45 k-points, spin-polarised): from 3.4 min to 12 min (both of those: bands at 6 k-points) on 32 vCPUs (Intel Xeon), summing to 19 min.", "PBEsol+U single point, 2 runs (50 atoms, 8 k-points, spin-polarised): 15 to 19 s each on 4 vCPUs (AMD EPYC).", "PBEsol+U search for the lowest filling of the orbitals (50 atoms, 8 k-points, spin-polarised, light settings): 2.2 min on 4 vCPUs (AMD EPYC).", "PBEsol+U single point (50 atoms, 8 k-points, spin-polarised): 25 s on 16 vCPUs (AMD EPYC).", "Together these used 10 vCPU-hours."]}}